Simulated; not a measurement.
{"formula": "InAt", "space_group": "Cmcm", "property": "relaxed structure and formation energy", "method": {"name": "r²SCAN+rVV10", "program": "our DFT code", "known_error": "On compounds with a large volume per atom in our tests, it missed measured formation enthalpies by 0.06 eV per atom and volumes by 1.7% on average."}, "notes": ["A learned potential took the relaxation's first steps, and DFT finished it. No distortion of lower symmetry was looked for, except any that an order of spins or orbitals brings, so the crystal may be unstable against one.", "The values with spin–orbit coupling rest on a further run, with no atom moved. All the others leave it out. In our tests on six compounds, our DFT code and VASP differed by 0.01 eV per atom on average in the coupling's effect on the formation energy.", "The hull is built from a list of measured and predicted phases of these elements, in the same method. Most of those were relaxed by a learned potential and then loosely by DFT, which in a few left the potential's cell as it was.", "Nearly all the compounds of At from which the hull is built are copies of like elements' compounds, so a missing competing phase is likelier than usual.", "Spin–orbit coupling, left out unless a result names it, is strong in At. In our r²SCAN tests it raised four astatides' formation energies by 0.2 eV per At atom, lowered KAtF₄'s by as much, and narrowed the astatides' gaps by up to 0.9 eV.", "Astatine has no stable isotope, so this crystal is radioactive.", "Its two gaps alone don't show whether spin–orbit coupling has inverted the bands.", "With spin–orbit coupling a gap in r²SCAN+rVV10 is usually too narrow, unless the bands are inverted, so it needn't be nearer the real one than the gap without."], "caution": "Some of these results are doubtful; see the notes after them.", "values": {"formation_energy_eV_per_atom": -0.39, "energy_above_hull_meV_per_atom": 0, "band_gap_eV": 0.87, "gap_is_direct": false, "least_direct_gap_eV": 0.94, "density_g_per_cm3": 7.13, "volume_Å3_per_atom": 37.82, "magnetic_order": "none", "formation_energy_with_spin_orbit_eV_per_atom": -0.308, "band_gap_with_spin_orbit_eV": 0.57, "least_direct_gap_with_spin_orbit_eV": 0.57, "dimensions_of_bonding": 3, "is_polar": false, "nearest_neighbours_Å": {"In–At": 3.3}, "neighbours": {"In": "5 At (1 at 3.30 and 4 at 3.49 Å) and 2 In at 3.46 Å [2 more At at 3.98 Å]", "At": "5 In (1 at 3.30 and 4 at 3.49 Å)"}, "lowest_mixture_of_other_formulas": [{"formula": "In2At3", "space_group": "P2_12_12_1", "share_of_atoms": 0.833, "formation_energy_eV_per_atom": -0.407, "structure_is_by_analogy": true}, {"formula": "In", "share_of_atoms": 0.167}], "energy_above_that_mixture_meV_per_atom": -50}, "structure": {"cell": {"a": 4.922, "b": 12.858, "c": 4.781}, "sites": [["In", "4c", 0, 0.097, 0.25], ["At", "4c", 0, 0.3539, 0.25]], "relaxed_in": "r²SCAN+rVV10", "before_relaxation": {"source": "a guess, made by putting other elements into another crystal's structure, with its cell estimated from like compounds, by learned potentials and a fit to DFT's volumes", "space_group": "Cmcm", "cell": {"a": 4.987, "b": 13.082, "c": 4.951}, "sites": [["In", "4c", 0, 0.0998, 0.25], ["At", "4c", 0, 0.3536, 0.25]]}}, "notes_on_the_results": {"notes": ["The formation energy is relative to fcc In and solid At₂ (a calculated form, as the solid has never been made).", "Another structure of this formula, one built by analogy with a form of TlBr, in space group Pm-3m, lies 61 meV per atom above the crystal.", "Not all of this formula's structures in our list were calculated, and another may lie nearer to the crystal in energy than the one that is 61 meV per atom higher.", "The relaxed crystal is itself among the listed phases, one built by analogy with a form of InI.", "No moments survive from a start with parallel spins.", "The band gap is indirect, from a point near k = (0.41, 1, 0) to a point near k = (0, 1, 0.32). The least direct gap lies at a point near k = (0, 1, 0.31). Here k is in the reciprocal axes of the conventional cell.", "At its size, the gap in r²SCAN+rVV10 is typically 20 to 40% too narrow, by our tests, and can be under half the real one."]}, "run_times": {"relaxation_and_ground_state": ["The learned potential PET-MAD, first guess at the structure, which DFT may not use (4 atoms): 13 s on 4 vCPUs (AMD EPYC).", "Our DFT code, r²SCAN+rVV10 single point, 2 runs (4 atoms): 15 s (36 k-points) and 32 s (75 k-points, spin-polarised) on 4 vCPUs (Intel Xeon).", "Our DFT code, r²SCAN+rVV10 relaxation, 2 runs (4 atoms): 2.6 min (256 k-points, 8 steps) and 4.2 min (75 k-points, 29 steps) on 4 vCPUs (Intel Xeon).", "Our DFT code, r²SCAN+rVV10 single point with band energies, 3 runs (4 atoms, 75 k-points): from 15 s (bands at 8 k-points) to 21 s (bands at 98 k-points) on 4 vCPUs (Intel Xeon), summing to 53 s.", "Our DFT code, r²SCAN+rVV10+SOC single point with band energies (4 atoms, 36 k-points, bands at 12 k-points): 67 s on 4 vCPUs (Intel Xeon).", "Our DFT code, r²SCAN+rVV10+SOC single point with band energies (4 atoms, 36 k-points, with a search for the band edges over many further k-points): 2.2 min on 16 vCPUs (Intel Xeon).", "Together these used 75 vCPU-minutes."]}}